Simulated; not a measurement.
{"material": "P6₂22 NbSi₂(0001) on P2₁ AsS₂(100)", "family": "metals on semiconductors and insulators", "design": {"substrate": "AsS2", "film": "NbSi2", "fit": 1}, "method": "One abrupt interface between two stoichiometric slabs in vacuum, at 0 K, with the film strained to the substrate. Indices are on the axes of each space group's standard setting. Each crystal was relaxed beforehand in r²SCAN+rVV10 in VASP. The learned potential PET-MAD ranked its faces and endings, and with D3 chose the arrangement, and but for magnetic metals and some other magnets set the film's thinning and inner displacements and each slab's far face, which DFT holds as they are. r²SCAN+rVV10 in our DFT code (PAW, 480 eV, dipole correction) relaxed up to 6 Å on each side of the interface, and the same atoms of each slab alone, for up to three pairs of endings. The values are those of the pair with the highest work of separation less the cost of its two cuts, which is the potential's less what the bare slabs gain in DFT. Band edges are those of the unstrained bulk crystals in HSE06, plus any spin–orbit shift from r²SCAN in VASP, lined up by the atoms' potentials in each slab's middle, and followed to the interface along any field there.", "check_against_measurements": {"summary": "The barriers were compared with published measurements on 249 pairs, whatever face was measured and with a pair's two barriers related by its measured gap, and were 0.45 eV off for electrons and 0.53 for holes (root mean square), with the largest misses on wide gaps. Their differences between two substrates under one metal beat predicting none, though for electrons only narrowly without the gaps of over 5 eV, but those between two metals on one substrate didn't: they were 0.44 eV off against 0.38, though 70% of those measured at 0.2 eV or more had the right sign. The works were compared with those of 62 pairs, mostly from liquid drops on ceramics or glass and then raised by 28% (the median by which the solid metals' calculated surface energies exceed their liquids' measured surface tensions), and were 0.76 J/m² too high on average, most of all on nitrides, SiC and diamond, and their differences were worse than predicting none (1.04 against 0.54 J/m²). The dipole is unchecked. Where two metals' barriers were calculated to differ by 0.65 eV or more, the measured difference was typically a third of that, so a ranking of metals is the calculation's, and may not hold in real contacts. The 25 electron barriers that were calculated at 0.6 eV or less, with 1.5 eV or more for holes, were 0.5 eV too low on average. About a fifth of the library was added after this comparison: most of its magnets, ordered alloys and semimetals, every crystal of over 24 atoms, and those with Pr, Nd or a noble gas. Eleven electron barriers with those metals, seven of them Cr's, were then 0.77 eV off, or 0.43 without Cr on BN, which was 2.2 eV too low. Three more were stopped unfinished.", "properties": {"electron barrier": {"bar": "missed, with an error in a change of substrate of 0.63 eV, against a bar of 0.40 and 1.31 for predicting no change", "least_change_taken_as_resolved": "0.65 eV"}, "hole barrier": {"bar": "missed, with an error in a change of substrate of 0.80 eV, against a bar of 0.40 and 1.71 for predicting no change", "least_change_taken_as_resolved": "0.8 eV"}}, "failed": {"a barrier's change between two metals on one substrate": "an error of 0.44 eV, against a bar of 0.40 and 0.38 for predicting no change", "work of separation": "an error in a change of 1.04 J/m², against a bar of 0.45 and 0.54 for predicting no change"}}, "known_limit": "Against measurements of liquid metals on crystals with a gap, this method's works of separation did worse than predicting no change. They are those of ideal, clean faces, and can be many times the measured ones, above all on diamond, SiC and nitrides.", "warnings": ["Nothing tests how far the two crystals would react in time, or whether this interface could be grown. Other faces, endings or oxygen contents can give very different values."], "caution": "Some of these results are doubtful; see the notes after them.", "substrate": {"formula": "AsS2", "space_group": "P2_1", "lattice_lengths_A": [7.142, 9.996, 7.942], "face": "(100)", "cells_in_the_ending": 1, "outer_planes_before_relaxing": "As, S₂ at 1.5 Å, S₂ at 1.9 Å, AsS₂ at 2.3 Å", "on_the_relaxed_bare_face": "each element's outermost atom lies at a depth of 0.0 Å for As and 0.8 Å for S", "hse06_gap_eV": 2.05, "r2scan_rvv10_gap_without_spin_orbit_coupling_eV": 1.44, "spin_orbit_coupling_included": true, "bare_ionisation_energy_eV": 5.92, "bare_electron_affinity_eV": 3.87}, "film": {"formula": "NbSi2", "space_group": "P6_222", "lattice_lengths_A": [4.785, 4.785, 6.576], "face": "(0001)", "cells_in_the_ending": 1, "outer_planes_before_relaxing": "NbSi₂, NbSi₂ at 2.2 Å", "on_the_relaxed_bare_face": "each element's outermost atom lies at a depth of 0.0 Å for Si and 0.1 Å for Nb", "note": "The lattice lengths are the unstrained crystal's, and the bare levels the strained film's.", "bare_work_function_eV": 4.08}, "fit": "4 cells of NbSi₂(0001) on 1 of AsS₂(100), with [1-100] along [001], in 79.4 Å² and 168 atoms; the film is strained by +4.5% and −4.2% in the plane and +0.2% along its normal", "values": {"electron_barrier_eV": 0.8, "hole_barrier_eV": 1.25, "work_of_separation_J_per_m2": 2.16, "shortest_distance_across_A": 2.19, "interface_dipole_eV": -0.58}, "standard_errors": {}, "definitions": {"electron_barrier_eV": "The substrate's conduction edge less the Fermi level.", "hole_barrier_eV": "The Fermi level less the substrate's valence edge.", "work_of_separation_J_per_m2": "The energy to part the interface into two relaxed slabs, with the film still strained.", "shortest_distance_across_A": "The shortest distance between an atom of the substrate and one of the film.", "interface_dipole_eV": "How far joining raises the film's levels against the substrate's, from where a common vacuum level puts them."}, "search": ["the learned potential PET-MAD, with D3's dispersion, relaxed 32 placings, and has a work of separation of 2.02 J/m² for this one", "AsS₂ ends, before relaxing and in one cell of its face, in As, S₂ at 1.5 Å, S₂ at 1.9 Å, AsS₂ at 2.3 Å", "NbSi₂ ends, before relaxing and in one cell of its face, in NbSi₂, NbSi₂ at 2.2 Å", "NbSi₂ is chiral, and the search may have laid it in either hand"], "other_endings": [], "bonding": "shortest distance across 2.19 Å (Si–S, the film's atom first); contacts within 1.17 times their covalent radii and 0.7 Å of both atoms' shortest: Si–S 10.1 per nm² at 2.19–2.37 Å, Si–As 2.5 per nm² at 2.35–2.42 Å, Nb–S 10.1 per nm² at 2.51–2.69 Å, Nb–As 2.5 per nm² at 2.90–2.92 Å", "structure": {"cell_A": [[7.942, 0.0, 0.0], [0.0, 9.996, 0.0], [0.0, 0.0, 53.76]], "symbols": "As S S S S S As S As S S As As S S As S As S S S S S As As S S S S S As S As S S As As S S As S As S S S S S As As S S S S S As S As S S As As S S As S As S S S S S As As S S S S S As S As S S As As S S As S As S S S S S As Nb Si Si Nb Si Si Nb Si Si Nb Si Si Nb Si Si Nb Si Si Nb Si Si Nb Si Si Nb Si Si Nb Si Si Nb Si Si Nb Si Si Nb Si Si Nb Si Si Nb Si Si Nb Si Si Nb Si Si Nb Si Si Nb Si Si Nb Si Si Nb Si Si Nb Si Si Nb Si Si Nb Si Si", "substrate_atoms": 96, "positions_from_the_learned_potential_A": [[3.02, 2.95, 6.8], [4.97, 2.15, 7.76], [1.28, 2.42, 8.22], [3.28, 5.03, 7.61], [6.81, 5.02, 7.95], [4.74, 0.19, 8.27], [6.96, 7.23, 8.44], [1.32, 0.41, 8.57], [4.92, 4.83, 9.25], [5.08, 7.08, 9.71], [0.79, 7.19, 9.9], [3.14, 0.03, 9.97], [0.93, 5.04, 10.51], [3.22, 2.14, 10.72], [6.78, 2.11, 10.73], [7.02, 9.88, 11.07], [2.78, 5.27, 11.87], [4.99, 2.12, 12.21], [7.2, 4.97, 12.14], [5.2, 9.89, 12.49], [0.87, 9.88, 12.5], [2.76, 7.08, 12.8], [7.15, 6.78, 13.04], [0.97, 2.05, 13.08], [1.08, 7.04, 14.41], [2.84, 1.79, 14.45], [7.23, 2.08, 14.69], [1.18, 4.88, 15.0], [4.8, 4.89, 15.0], [2.79, 9.94, 15.32], [5.02, 7.11, 15.34], [7.18, 0.23, 15.54], [2.98, 4.86, 16.43], [3.21, 7.08, 16.82], [6.79, 7.11, 16.83], [1.08, 9.95, 16.93], [6.91, 4.95, 17.42], [1.2, 2.11, 17.51], [4.78, 2.08, 17.53], [5.02, 9.86, 17.91], [0.81, 5.23, 18.81], [2.98, 2.12, 19.0], [5.21, 4.94, 19.03], [3.2, 9.89, 19.35], [6.82, 9.88, 19.35], [0.76, 7.08, 19.66], [5.16, 6.78, 19.9], [6.92, 2.05, 19.94], [7.02, 7.04, 21.27], [0.84, 1.79, 21.31], [5.23, 2.08, 21.54], [7.12, 4.88, 21.85], [2.8, 4.89, 21.86], [0.79, 9.94, 22.17], [3.02, 7.11, 22.2], [5.18, 0.23, 22.4], [0.98, 4.86, 23.29], [1.22, 7.08, 23.68], [4.79, 7.11, 23.69], [7.03, 9.95, 23.78], [4.91, 4.95, 24.28], [7.15, 2.11, 24.37], [2.78, 2.08, 24.38], [3.02, 9.86, 24.77], [6.76, 5.23, 25.66], [0.98, 2.12, 25.86], [3.21, 4.94, 25.89], [1.2, 9.89, 26.2], [4.82, 9.88, 26.21], [6.71, 7.08, 26.52], [3.16, 6.78, 26.75], [4.92, 2.05, 26.79], [5.02, 7.04, 28.12], [6.78, 1.79, 28.16], [3.23, 2.08, 28.4], [5.13, 4.91, 28.77], [0.89, 5.06, 28.8], [6.76, 9.94, 29.02], [1.15, 7.22, 29.49], [3.2, 0.22, 29.27], [6.97, 4.91, 30.08], [7.19, 7.06, 30.79], [2.73, 7.12, 31.14], [5.07, 9.99, 30.6], [2.55, 5.02, 31.98], [5.06, 2.15, 31.14], [0.84, 2.22, 31.03], [1.43, 0.57, 32.51], [4.1, 5.1, 33.5], [6.93, 2.87, 32.2], [0.8, 4.49, 33.68], [7.45, 1.12, 33.68], [3.17, 1.4, 33.98], [5.56, 8.44, 34.72], [7.1, 5.7, 34.04], [1.64, 8.31, 34.42], [1.66, 3.36, 46.85], [0.38, 5.98, 46.96], [6.91, 3.24, 46.95], [7.61, 4.61, 44.8], [1.02, 2.03, 44.75], [6.27, 7.19, 44.75], [7.61, 7.11, 42.55], [1.01, 4.68, 42.58], [6.28, 4.54, 42.58], [1.66, 3.36, 40.4], [0.39, 5.85, 40.38], [6.9, 3.38, 40.39], [7.64, 4.62, 38.18], [0.99, 2.05, 38.23], [6.29, 7.21, 38.22], [7.62, 7.15, 36.01], [1.16, 4.49, 35.98], [6.32, 4.57, 35.91], [1.66, 8.36, 46.85], [0.38, 0.98, 46.96], [6.91, 8.24, 46.95], [7.61, 9.61, 44.8], [1.02, 7.03, 44.75], [6.27, 2.19, 44.75], [7.61, 2.11, 42.55], [1.01, 9.68, 42.58], [6.28, 9.54, 42.58], [1.66, 8.36, 40.38], [0.39, 0.88, 40.4], [6.89, 8.36, 40.42], [7.6, 9.6, 38.27], [1.01, 7.03, 38.2], [6.28, 2.21, 38.21], [7.62, 2.08, 36.01], [0.99, 9.8, 36.14], [6.18, 9.98, 36.2], [5.63, 5.86, 46.85], [4.36, 8.48, 46.96], [2.94, 5.74, 46.95], [3.64, 7.11, 44.8], [4.99, 4.53, 44.75], [2.3, 9.69, 44.75], [3.64, 9.61, 42.55], [4.98, 7.18, 42.58], [2.31, 7.04, 42.58], [5.63, 5.86, 40.39], [4.36, 8.35, 40.42], [2.92, 5.85, 40.4], [3.65, 7.12, 38.26], [4.98, 4.52, 38.22], [2.32, 9.69, 38.2], [3.6, 9.71, 35.96], [5.04, 6.78, 36.17], [2.3, 6.81, 36.09], [5.63, 0.87, 46.85], [4.36, 3.48, 46.96], [2.94, 0.74, 46.95], [3.64, 2.11, 44.8], [4.99, 9.53, 44.75], [2.3, 4.69, 44.75], [3.64, 4.61, 42.55], [4.98, 2.18, 42.58], [2.31, 2.04, 42.58], [5.62, 0.87, 40.39], [4.37, 3.36, 40.4], [2.92, 0.87, 40.4], [3.63, 2.11, 38.23], [4.92, 9.52, 38.22], [2.35, 4.65, 38.21], [3.72, 4.6, 35.97], [4.99, 2.17, 36.02], [2.29, 2.13, 35.93]], "relaxed_positions_A": [[3.02, 2.95, 6.8], [4.97, 2.15, 7.76], [1.28, 2.42, 8.22], [3.28, 5.03, 7.61], [6.81, 5.02, 7.95], [4.74, 0.19, 8.27], [6.96, 7.23, 8.44], [1.32, 0.41, 8.57], [4.92, 4.83, 9.25], [5.08, 7.08, 9.71], [0.79, 7.19, 9.9], [3.14, 0.03, 9.97], [0.93, 5.04, 10.51], [3.22, 2.14, 10.72], [6.78, 2.11, 10.73], [7.02, 9.88, 11.07], [2.78, 5.27, 11.87], [4.99, 2.12, 12.21], [7.2, 4.97, 12.14], [5.2, 9.89, 12.49], [0.87, 9.88, 12.5], [2.76, 7.08, 12.8], [7.15, 6.78, 13.04], [0.97, 2.05, 13.08], [1.08, 7.04, 14.41], [2.84, 1.79, 14.45], [7.23, 2.08, 14.69], [1.18, 4.88, 15.0], [4.8, 4.89, 15.0], [2.79, 9.94, 15.32], [5.02, 7.11, 15.34], [7.18, 0.23, 15.54], [2.98, 4.86, 16.43], [3.21, 7.08, 16.82], [6.79, 7.11, 16.83], [1.08, 9.95, 16.93], [6.91, 4.95, 17.42], [1.2, 2.11, 17.51], [4.78, 2.08, 17.53], [5.02, 9.86, 17.91], [0.81, 5.23, 18.81], [2.98, 2.12, 19.0], [5.21, 4.94, 19.03], [3.2, 9.89, 19.35], [6.82, 9.88, 19.35], [0.76, 7.08, 19.66], [5.16, 6.78, 19.9], [6.92, 2.05, 19.94], [7.02, 7.04, 21.27], [0.84, 1.79, 21.31], [5.23, 2.08, 21.54], [7.12, 4.88, 21.85], [2.8, 4.89, 21.86], [0.79, 9.94, 22.17], [3.02, 7.11, 22.2], [5.18, 0.23, 22.4], [0.98, 4.86, 23.29], [1.22, 7.08, 23.68], [4.79, 7.11, 23.69], [7.03, 9.95, 23.78], [4.91, 4.95, 24.28], [7.15, 2.11, 24.37], [2.78, 2.08, 24.38], [3.02, 9.86, 24.77], [6.76, 5.23, 25.66], [0.98, 2.12, 25.86], [3.21, 4.94, 25.89], [1.2, 9.89, 26.2], [4.82, 9.88, 26.21], [6.71, 7.08, 26.52], [3.16, 6.78, 26.75], [4.92, 2.05, 26.79], [5.02, 7.04, 28.12], [6.78, 1.79, 28.16], [3.23, 2.08, 28.4], [5.16, 4.93, 28.82], [0.92, 5.14, 28.74], [6.73, 9.98, 29.11], [1.2, 7.32, 29.31], [3.2, 0.27, 29.37], [7.05, 5.02, 30.09], [7.31, 7.19, 30.73], [2.93, 7.26, 30.81], [5.08, 10.17, 30.73], [2.18, 5.89, 32.45], [5.05, 2.37, 31.05], [0.83, 2.43, 30.96], [1.22, 0.56, 32.16], [4.05, 5.28, 33.41], [6.92, 2.95, 32.18], [1.6, 3.3, 34.62], [7.31, 1.02, 33.47], [3.75, 1.14, 34.13], [5.62, 8.3, 34.61], [7.36, 5.44, 34.2], [1.65, 8.21, 34.22], [1.63, 3.29, 46.82], [0.36, 5.9, 46.93], [6.88, 3.16, 46.93], [7.59, 4.54, 44.77], [0.99, 1.96, 44.73], [6.24, 7.12, 44.72], [7.59, 7.03, 42.52], [0.98, 4.6, 42.55], [6.25, 4.47, 42.55], [1.63, 3.29, 40.35], [0.36, 5.77, 40.35], [6.86, 3.3, 40.35], [7.57, 4.53, 38.15], [0.97, 1.99, 38.15], [6.25, 7.15, 38.22], [7.59, 7.15, 36.03], [0.88, 4.87, 35.97], [6.21, 4.54, 35.88], [1.63, 8.29, 46.82], [0.36, 0.91, 46.93], [6.88, 8.16, 46.93], [7.59, 9.53, 44.77], [0.99, 6.95, 44.73], [6.24, 2.12, 44.72], [7.59, 2.04, 42.52], [0.98, 9.6, 42.55], [6.25, 9.46, 42.55], [1.63, 8.28, 40.36], [0.39, 0.82, 40.36], [6.86, 8.28, 40.39], [7.59, 9.53, 38.24], [0.97, 6.97, 38.21], [6.27, 2.14, 38.15], [7.6, 1.95, 35.91], [0.97, 9.64, 36.05], [6.22, 9.81, 36.13], [5.61, 5.79, 46.82], [4.33, 8.4, 46.93], [2.91, 5.66, 46.93], [3.62, 7.04, 44.77], [4.96, 4.45, 44.73], [2.27, 9.61, 44.72], [3.62, 9.53, 42.52], [4.95, 7.1, 42.55], [2.28, 6.97, 42.55], [5.6, 5.78, 40.35], [4.34, 8.28, 40.38], [2.88, 5.76, 40.35], [3.61, 7.04, 38.22], [4.92, 4.43, 38.15], [2.29, 9.6, 38.2], [3.62, 9.43, 36.0], [4.99, 6.74, 36.1], [2.3, 6.86, 36.02], [5.61, 0.79, 46.82], [4.33, 3.4, 46.93], [2.91, 0.67, 46.93], [3.62, 2.04, 44.77], [4.96, 9.45, 44.73], [2.27, 4.62, 44.72], [3.62, 4.54, 42.52], [4.95, 2.11, 42.55], [2.28, 1.97, 42.55], [5.6, 0.79, 40.36], [4.34, 3.28, 40.35], [2.9, 0.81, 40.35], [3.62, 2.03, 38.13], [4.94, 9.42, 38.22], [2.29, 4.57, 38.13], [3.61, 4.59, 35.85], [4.99, 1.96, 35.87], [2.36, 1.71, 35.95]], "largest_force_eV_per_A": 0.056}, "notes_on_the_results": {"warnings": ["The joined cell has rearranged, moving an atom of S in AsS₂ by 2.5 Å, and another search could end elsewhere.", "The crystals have begun to react or mix, and the values include that. These atoms have lost at least half of their shortest bonds to their own crystal, and are bonded to the other: 1 S of AsS₂ (from S to Nb), 2 S of AsS₂ (from S to Si), 2 S of AsS₂ (from As to Si) and 1 As of AsS₂ (from S to Si)."]}, "run_times": ["structure search with the learned potential PET-MAD and D3 (168 atoms): 522 s on 16 vCPUs (AMD EPYC).", "r²SCAN+rVV10 potentials and edges of a bulk crystal in our DFT code (24 atoms): 21 s on 16 vCPUs (Intel Xeon).", "HSE06 band edges of a bulk crystal in our DFT code (24 atoms): 20 s on 16 vCPUs (AMD EPYC).", "r²SCAN+rVV10 relaxation of a slab in our DFT code, 3 runs (72 to 168 atoms): 89 to 441 s each on 16 vCPUs (AMD EPYC, Intel Xeon).", "r²SCAN+rVV10 single point of a slab in our DFT code, 3 runs (72 to 168 atoms): 45 to 504 s each on 16 vCPUs (AMD EPYC, Intel Xeon)."]}